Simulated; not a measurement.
{"series": "Core-level shifts of Sc in wurtzite GaN", "what_changes": "its site, its partner and the charge", "about": "These values are gathered from the members' own records, and the series may have further members that aren't given here. A pair of members is compared in the methods that have both. The methods disagree on it if two put it in opposite orders, each by more than any stated margin, and it's otherwise too close to tell if one is within that margin. Signs are counted likewise. A percentage is null where the mean size is within the margin. Agreement between methods doesn't show that they're right.", "quantities": [{"quantity": "its Sc 2p shift, against the line of Sc_Ga(0) in the same crystal, in eV", "methods_and_checks": ["Each is a ΔSCF shift in VASP, with a whole core hole, on r²SCAN's structure in a cell of 156 sites, and is positive for a higher binding energy. A small v is a vacancy. This method missed its lab check: r²SCAN's shifts of hosts' atoms were a mean 56% off those measured for the same bonds at surfaces, at interfaces and in films, mostly too large at charged defects and too small at neutral ones, and its shifts of guests were 89% off. That of Si–H in silicon had the wrong sign, and no metal's line was checked."], "members": [{"member": "Al_Ga–Sc_Ga(0)", "note": "The Sc has 4 N at 2.06 to 2.07 Å.", "r²SCAN": 0.03, "HSE06": 0.03, "PBEsol": 0.03}, {"member": "B_Ga–Sc_Ga(0)", "note": "The Sc has 4 N at 2.05 to 2.10 Å.", "r²SCAN": 0.11, "HSE06": 0.12, "PBEsol": 0.1}, {"member": "Be_Ga–Sc_Ga(-1)", "note": "The Sc has 4 N at 2.04 to 2.11 Å.", "r²SCAN": -0.44, "HSE06": -0.45, "PBEsol": -0.43}, {"member": "Ca_Ga–Sc_Ga(-1)", "note": "The Sc has 4 N at 2.00 to 2.09 Å.", "r²SCAN": -0.65, "HSE06": -0.66, "PBEsol": -0.64}, {"member": "Cd_Ga–Sc_Ga(-1)", "note": "The Sc has 4 N at 2.01 to 2.08 Å.", "r²SCAN": -0.6, "HSE06": -0.61, "PBEsol": -0.59}, {"member": "F_N–Sc_Ga(+2)", "note": "The Sc has 3 N at 2.02 to 2.05 Å and 1 F at 2.09 Å.", "r²SCAN": 1.46, "HSE06": 1.52, "PBEsol": 1.4}, {"member": "F_N–Sc_Ga(0)", "note": "The Sc has 3 N at 2.04 to 2.09 Å and 1 F at 2.05 Å.", "r²SCAN": 0.12, "HSE06": 0.08, "PBEsol": 0.11}, {"member": "Ge_Ga–Sc_Ga(+1)", "note": "The Sc has 4 N at 2.05 to 2.10 Å.", "r²SCAN": 0.51, "HSE06": 0.52, "PBEsol": 0.49}, {"member": "In_Ga–Sc_Ga(0)", "note": "The Sc has 4 N at 2.05 to 2.07 Å.", "r²SCAN": -0.06, "HSE06": -0.06, "PBEsol": -0.06}, {"member": "Li_Ga–Sc_Ga(-2)", "note": "The Sc has 4 N at 1.98 to 2.12 Å.", "r²SCAN": -1.05, "HSE06": -1.08, "PBEsol": -1.03}, {"member": "Mg_Ga–Sc_Ga(-1)", "note": "The Sc has 4 N at 2.03 to 2.07 Å.", "r²SCAN": -0.53, "HSE06": -0.55, "PBEsol": -0.52}, {"member": "O_N–Sc_Ga(+1)", "note": "The Sc has 3 N at 2.04 to 2.06 Å and 1 O at 2.08 Å.", "r²SCAN": 0.9, "HSE06": 0.93, "PBEsol": 0.85}, {"member": "S_N–Sc_Ga(+1)", "note": "The Sc has 4 N at 2.03 to 2.44 Å and 1 S at 2.48 Å.", "r²SCAN": 0.38, "HSE06": 0.39, "PBEsol": 0.34}, {"member": "Sc_Ga–Be_i(+2)", "note": "The Sc has 4 N at 2.05 to 2.16 Å.", "r²SCAN": 1.11, "HSE06": 1.14, "PBEsol": 1.07}, {"member": "Sc_Ga–F_i(-1)", "note": "The Sc has 1 F at 1.97 Å and 4 N at 2.09 to 2.15 Å.", "r²SCAN": -0.31, "HSE06": -0.3, "PBEsol": -0.31}, {"member": "Sc_Ga–H_i(+1)", "note": "The Sc has 4 N at 2.04 to 2.15 Å.", "r²SCAN": 1.02, "HSE06": 1.06, "PBEsol": 0.96}, {"member": "Sc_Ga–H_i(-1)", "note": "The Sc has 1 H at 1.86 Å and 4 N at 2.08 to 2.14 Å.", "r²SCAN": -0.74, "HSE06": -0.8, "PBEsol": -0.72}, {"member": "Sc_Ga–Li_i(+1)", "note": "The Sc has 4 N at 2.05 to 2.08 Å.", "r²SCAN": 0.44, "HSE06": 0.46, "PBEsol": 0.43}, {"member": "Sc_Ga–N_i(-1)", "note": "The Sc has 5 N at 1.99 to 2.12 Å.", "r²SCAN": -1.27, "HSE06": -1.35, "PBEsol": -1.23}, {"member": "Sc_Ga–Sc_Ga(0)", "note": "The Sc has 4 N at 2.05 to 2.07 Å.", "r²SCAN": -0.04, "HSE06": -0.04, "PBEsol": -0.04}, {"member": "Sc_Ga–Si_Ga(+1)", "note": "The Sc has 4 N at 2.04 to 2.12 Å.", "r²SCAN": 0.56, "HSE06": 0.57, "PBEsol": 0.54}, {"member": "Sc_Ga–Sn_Ga(+1)", "note": "The Sc has 4 N at 2.04 to 2.10 Å.", "r²SCAN": 0.45, "HSE06": 0.46, "PBEsol": 0.44}, {"member": "Sc_Ga–Zn_Ga(-1)", "note": "The Sc has 4 N at 2.03 to 2.07 Å.", "r²SCAN": -0.55, "HSE06": -0.55, "PBEsol": -0.53}, {"member": "Sc_Ga–v_Ga(-3)", "note": "The Sc has 4 N at 1.93 to 2.18 Å.", "r²SCAN": -1.59, "HSE06": -1.64, "PBEsol": -1.57}, {"member": "Sc_Ga–v_N(+1)", "note": "The Sc has 3 N at 2.04 to 2.06 Å.", "r²SCAN": 0.84, "HSE06": 0.85, "PBEsol": 0.79}], "agreement": {"margin": 0.1, "all methods": {"on_each_member's_sign": {"agree": 20, "disagree": 0, "too_close_to_tell": 5}, "on_each_pair's_order": {"agree": 277, "disagree": 0, "too_close_to_tell": 23}}, "HSE06 against r²SCAN": {"on_each_member's_sign": {"agree": 21, "disagree": 0, "too_close_to_tell": 4}, "on_each_pair's_order": {"agree": 278, "disagree": 0, "too_close_to_tell": 22}, "mean_difference": -0.0024, "mean_absolute_difference_as_percent_of_the_mean_size": 3.6, "mean_absolute_difference_in_changes_between_members_as_percent_of_their_mean_size": 3.8}, "PBEsol against r²SCAN": {"on_each_member's_sign": {"agree": 21, "disagree": 0, "too_close_to_tell": 4}, "on_each_pair's_order": {"agree": 277, "disagree": 0, "too_close_to_tell": 23}, "mean_difference": -0.0088, "mean_absolute_difference_as_percent_of_the_mean_size": 3.4, "mean_absolute_difference_in_changes_between_members_as_percent_of_their_mean_size": 3.5}}}]}